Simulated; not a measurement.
{"formula": "Cu3TiTe2Se2", "space_group": "Cmm2", "property": "plasma frequency and Fermi velocity", "method": {"name": "r²SCAN", "program": "The DFT code and BoltzTraP2 26.3.1", "known_error": "In our tests on 28 metals, its plasma frequencies missed the measured ones by 13% in the median and were mostly too high, most of all in the magnets Fe and FeSn, at 1.7 and 2.6 times the measured."}, "notes": ["BoltzTraP2 interpolated the bands from 438 irreducible k-points. The sums over the Fermi surface are at 300 K, without spin–orbit coupling. The plasma frequency is Drude's, unscreened. All electrons are taken to have one mean free path λ, which isn't calculated. Correlations that make electrons heavier are left out."], "structure": {"cell": {"a": 8.253, "b": 7.988, "c": 5.836}, "sites": [["Cu", "2a", 0, 0, 0], ["Cu", "4c", 0.25, 0.25, 0.476], ["Ti", "2a", 0, 0, 0.4974], ["Te", "4d", 0.2614, 0, 0.7585], ["Se", "4e", 0, 0.242, 0.2518]], "relaxed_in": "r²SCAN", "starting_structure": "a guess, made by putting other elements into another crystal's structure, and relaxing or resizing it with learned potentials"}, "values": {"plasma_frequency_eV": 2.09, "rms_fermi_velocity_1e5_m_per_s": 2.38, "resistivity_times_mean_free_path_1e-16_ohm_m2": 29.2, "lowest_plasma_frequency_eV": 1.28, "highest_plasma_frequency_eV": 3.04, "resistivity_times_mean_free_path_along_best_axis_1e-16_ohm_m2": 14.9, "resistivity_times_mean_free_path_along_worst_axis_1e-16_ohm_m2": 67.6}, "ground_state": {"method": "r²SCAN", "program": "dft", "energy_above_hull_meV_per_atom": 18, "magnetic_order": "none"}, "notes_on_the_results": {"notes": ["The plasma frequency is 3.04 eV along b, 1.50 along c and 1.28 along a, with a root mean square of 2.09. On their own k-mesh, these sums have 0.71 states per eV and atom at the Fermi level.", "The resistivity times λ is 14.9 × 10⁻¹⁶ Ω m² along b, 47.9 along c and 67.6 along a, with a harmonic mean of 29.2."]}, "run_times": {"this_property": ["r²SCAN single point with band energies (8 atoms, 240 k-points, bands at 75 k-points): 38 s on 4 vCPUs (AMD EPYC).", "r²SCAN single point with band energies (8 atoms, 240 k-points, bands at 197 k-points): 20 s on 16 vCPUs (AMD EPYC).", "BoltzTraP2, band interpolation and Boltzmann transport, 3 runs (8 atoms, 3 bands): from 2 s (75 irreducible k-points) to 3 s (438 irreducible k-points) on 4 vCPUs, summing to 7 s.", "r²SCAN single point with band energies, 3 runs (8 atoms, 240 k-points): from 27 s (bands at 320 k-points) to 32 s (bands at 438 k-points) on 16 vCPUs (AMD EPYC), summing to 86 s.", "Together these used 31 vCPU-minutes."]}}